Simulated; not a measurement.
{"material": "Im-3m K(100) on Pna2₁ BeSiN₂(010)", "family": "metals on semiconductors and insulators", "design": {"substrate": "BeSiN2", "film": "K", "fit": 1}, "method": "One abrupt interface between two stoichiometric slabs in vacuum, at 0 K, with the film strained to the substrate. Indices are on the axes of each space group's standard setting. Each crystal was relaxed beforehand in r²SCAN+rVV10 in VASP. The learned potential PET-MAD ranked its faces and endings, and with D3 chose the arrangement, and but for magnetic metals and some other magnets set the film's thinning and inner displacements and each slab's far face, which DFT holds as they are. r²SCAN+rVV10 in our DFT code (PAW, 480 eV, dipole correction) relaxed up to 6 Å on each side of the interface, and the same atoms of each slab alone, for up to three pairs of endings. The values are those of the pair with the highest work of separation less the cost of its two cuts, which is the potential's less what the bare slabs gain in DFT. Band edges are those of the unstrained bulk crystals in HSE06, plus any spin–orbit shift from r²SCAN in VASP, lined up by the atoms' potentials in each slab's middle, and followed to the interface along any field there.", "check_against_measurements": {"summary": "The barriers were compared with published measurements on 249 pairs, whatever face was measured and with a pair's two barriers related by its measured gap, and were 0.45 eV off for electrons and 0.53 for holes (root mean square), with the largest misses on wide gaps. Their differences between two substrates under one metal beat predicting none, though for electrons only narrowly without the gaps of over 5 eV, but those between two metals on one substrate didn't: they were 0.44 eV off against 0.38, though 70% of those measured at 0.2 eV or more had the right sign. The works were compared with those of 62 pairs, mostly from liquid drops on ceramics or glass and then raised by 28% (the median by which the solid metals' calculated surface energies exceed their liquids' measured surface tensions), and were 0.76 J/m² too high on average, most of all on nitrides, SiC and diamond, and their differences were worse than predicting none (1.04 against 0.54 J/m²). The dipole is unchecked. Where two metals' barriers were calculated to differ by 0.65 eV or more, the measured difference was typically a third of that, so a ranking of metals is the calculation's, and may not hold in real contacts. The 25 electron barriers that were calculated at 0.6 eV or less, with 1.5 eV or more for holes, were 0.5 eV too low on average. About a fifth of the library was added after this comparison: most of its magnets, ordered alloys and semimetals, every crystal of over 24 atoms, and those with Pr, Nd or a noble gas. Eleven electron barriers with those metals, seven of them Cr's, were then 0.77 eV off, or 0.43 without Cr on BN, which was 2.2 eV too low. Three more were stopped unfinished.", "properties": {"electron barrier": {"bar": "missed, with an error in a change of substrate of 0.63 eV, against a bar of 0.40 and 1.31 for predicting no change", "least_change_taken_as_resolved": "0.65 eV"}, "hole barrier": {"bar": "missed, with an error in a change of substrate of 0.80 eV, against a bar of 0.40 and 1.71 for predicting no change", "least_change_taken_as_resolved": "0.8 eV"}}, "failed": {"a barrier's change between two metals on one substrate": "an error of 0.44 eV, against a bar of 0.40 and 0.38 for predicting no change", "work of separation": "an error in a change of 1.04 J/m², against a bar of 0.45 and 0.54 for predicting no change"}}, "known_limit": "Against measurements of liquid metals on crystals with a gap, this method's works of separation did worse than predicting no change. They are those of ideal, clean faces, and can be many times the measured ones, above all on diamond, SiC and nitrides.", "warnings": ["Nothing tests how far the two crystals would react in time, or whether this interface could be grown. Other faces, endings or oxygen contents can give very different values."], "caution": "Some of these results are doubtful; see the notes after them.", "substrate": {"formula": "BeSiN2", "space_group": "Pna2_1", "lattice_lengths_A": [4.969, 5.739, 4.672], "face": "(010)", "cells_in_the_ending": 1, "outer_planes_before_relaxing": "BeSiN₂, BeSiN₂ at 1.5 Å, BeSiN₂ at 2.9 Å", "on_the_relaxed_bare_face": "each element's outermost atom lies at a depth of 0.0 Å for N, 0.2 Å for Be and 0.2 Å for Si", "hse06_gap_eV": 6.5, "r2scan_rvv10_gap_without_spin_orbit_coupling_eV": 5.76, "spin_orbit_coupling_included": false, "bare_ionisation_energy_eV": 7.65, "bare_electron_affinity_eV": 1.14}, "film": {"formula": "K", "space_group": "Im-3m", "lattice_lengths_A": [5.304, 5.304, 5.304], "face": "(100)", "cells_in_the_ending": 1, "outer_planes_before_relaxing": "K, K at 2.7 Å", "note": "The lattice lengths are the unstrained crystal's, and the bare levels the strained film's.", "bare_work_function_eV": 2.2}, "fit": "4 cells of K(100) on 5 of BeSiN₂(010), with [010] along [10-2], in 116.1 Å² and 260 atoms; the film is strained by +4.8% and −1.5% in the plane and −1.5% along its normal", "values": {"electron_barrier_eV": 3.27, "hole_barrier_eV": 3.23, "work_of_separation_J_per_m2": 0.68, "shortest_distance_across_A": 2.6, "interface_dipole_eV": -2.22}, "standard_errors": {}, "definitions": {"electron_barrier_eV": "The substrate's conduction edge less the Fermi level.", "hole_barrier_eV": "The Fermi level less the substrate's valence edge.", "work_of_separation_J_per_m2": "The energy to part the interface into two relaxed slabs, with the film still strained.", "shortest_distance_across_A": "The shortest distance between an atom of the substrate and one of the film.", "interface_dipole_eV": "How far joining raises the film's levels against the substrate's, from where a common vacuum level puts them."}, "search": ["the learned potential PET-MAD, with D3's dispersion, relaxed 32 placings of 2 pairs of endings, and has a work of separation of 0.65 J/m² for this one", "BeSiN₂ ends, before relaxing and in one cell of its face, in BeSiN₂, BeSiN₂ at 1.5 Å, BeSiN₂ at 2.9 Å"], "other_endings": ["in the same DFT with BeSiN₂ ending in another arrangement of the same planes, which ranks 0.08 J/m² behind: electron barrier 2.85 eV, hole barrier 3.65 eV, dipole −1.89 eV and work of separation 0.56 J/m², with a bare ionisation energy of 7.73 eV for BeSiN₂ and K–N nearest across (its joined cell's furthest atom, of K, moved 2.38 Å; less sure, for a rearranged joined cell)"], "bonding": "shortest distance across 2.60 Å (K–N, the film's atom first); contacts within 1.17 times their covalent radii and 0.7 Å of both atoms' shortest: K–N 7.8 per nm² at 2.60–2.87 Å, K–Be 6.0 per nm² at 2.77–3.36 Å, K–Si 2.6 per nm² at 3.18–3.34 Å", "structure": {"cell_A": [[-9.344, 4.969, 0.0], [-4.672, -9.939, 0.0], [0.0, 0.0, 43.2]], "symbols": "N Si Be N N Be Si N N Si Be N N Be Si N N Si Be N N Be Si N N Si Be N N Be Si N N Si Be N N Be Si N N Si Be N N Be Si N N Si Be N N Be Si N N Si Be N N Be Si N N Si Be N N Be Si N N Si Be N N Be Si N N Si Be N N Be Si N N Si Be N N Be Si N N Si Be N N Be Si N N Si Be N N Be Si N N Si Be N N Be Si N N Si Be N N Be Si N N Si Be N N Be Si N N Si Be N N Be Si N N Si Be N N Be Si N N Si Be N N Be Si N N Si Be N N Be Si N N Si Be N N Be Si N N Si Be N N Be Si N N Si Be N N Be Si N N Si Be N N Be Si N N Si Be N N Be Si N N Si Be N N Be Si N N Si Be N N Be Si N N Si Be N N Be Si N N Si Be N N Be Si N K K K K K K K K K K K K K K K K K K K K", "substrate_atoms": 240, "positions_from_the_learned_potential_A": [[-8.76, -2.07, 7.5], [-7.16, -1.91, 7.72], [-9.44, -0.63, 7.72], [-6.37, -0.45, 7.56], [-6.42, -2.93, 8.88], [-9.34, -2.93, 8.84], [-7.0, -4.55, 8.91], [-8.75, -4.6, 8.94], [-6.42, -0.38, 10.35], [-9.34, -0.43, 10.38], [-7.01, -2.06, 10.41], [-8.78, -2.06, 10.39], [-8.78, -4.54, 11.78], [-7.01, -4.56, 11.79], [-9.34, -2.91, 11.79], [-6.42, -2.88, 11.81], [-8.75, -2.09, 13.21], [-7.01, -2.06, 13.23], [-9.34, -0.41, 13.23], [-6.44, -0.42, 13.25], [-6.44, -2.91, 14.65], [-9.34, -2.89, 14.66], [-7.01, -4.55, 14.66], [-8.75, -4.58, 14.68], [-6.42, -0.39, 16.08], [-9.34, -0.42, 16.1], [-7.01, -2.07, 16.1], [-8.78, -2.06, 16.12], [-8.78, -4.55, 17.52], [-7.01, -4.56, 17.53], [-9.34, -2.91, 17.53], [-6.42, -2.88, 17.55], [-8.75, -2.09, 18.96], [-7.0, -2.06, 18.95], [-9.34, -0.41, 18.94], [-6.44, -0.42, 18.99], [-6.44, -2.9, 20.39], [-9.35, -2.91, 20.32], [-7.0, -4.54, 20.36], [-8.75, -4.57, 20.41], [-6.41, -0.36, 21.84], [-9.34, -0.42, 21.83], [-6.99, -2.03, 21.89], [-8.74, -2.03, 21.89], [-8.7, -4.53, 23.22], [-7.1, -4.33, 22.94], [-9.47, -3.06, 23.0], [-6.42, -2.9, 23.3], [-8.76, 2.9, 7.5], [-7.16, 3.06, 7.72], [-9.44, 4.34, 7.72], [-11.05, -5.42, 7.56], [-6.42, 2.04, 8.88], [-9.34, 2.04, 8.84], [-7.0, 0.42, 8.91], [-8.75, 0.37, 8.94], [-11.09, -5.35, 10.35], [-9.34, 4.54, 10.38], [-7.01, 2.91, 10.41], [-8.78, 2.9, 10.39], [-8.78, 0.42, 11.78], [-7.01, 0.41, 11.79], [-9.34, 2.06, 11.79], [-6.42, 2.09, 11.81], [-8.75, 2.88, 13.21], [-7.01, 2.91, 13.23], [-9.34, 4.56, 13.23], [-11.12, -5.39, 13.25], [-6.44, 2.06, 14.65], [-9.34, 2.07, 14.66], [-7.01, 0.42, 14.66], [-8.75, 0.39, 14.68], [-11.09, -5.36, 16.08], [-9.34, 4.55, 16.1], [-7.01, 2.89, 16.1], [-8.78, 2.91, 16.12], [-8.78, 0.42, 17.52], [-7.01, 0.41, 17.53], [-9.34, 2.06, 17.53], [-6.42, 2.09, 17.55], [-8.75, 2.88, 18.96], [-7.0, 2.91, 18.95], [-9.34, 4.56, 18.94], [-11.11, -5.39, 18.99], [-6.44, 2.08, 20.4], [-9.36, 2.06, 20.32], [-7.0, 0.44, 20.37], [-8.75, 0.4, 20.42], [-11.08, -5.32, 21.84], [-9.34, 4.57, 21.85], [-7.01, 2.94, 21.88], [-8.75, 2.95, 21.92], [-8.74, 0.44, 23.24], [-7.13, 0.64, 23.02], [-9.52, 1.91, 23.0], [-6.45, 2.1, 23.32], [-4.09, -2.07, 7.5], [-2.49, -1.91, 7.72], [-4.77, -0.63, 7.72], [-1.7, -0.45, 7.56], [-1.75, -2.93, 8.88], [-4.67, -2.93, 8.84], [-2.33, -4.55, 8.91], [-4.08, -4.6, 8.94], [-1.75, -0.38, 10.35], [-4.67, -0.43, 10.38], [-2.34, -2.06, 10.41], [-4.1, -2.06, 10.39], [-4.11, -4.54, 11.78], [-2.33, -4.56, 11.79], [-4.67, -2.91, 11.79], [-1.75, -2.88, 11.81], [-4.08, -2.09, 13.21], [-2.33, -2.06, 13.23], [-4.67, -0.41, 13.23], [-1.77, -0.42, 13.25], [-1.77, -2.91, 14.65], [-4.67, -2.89, 14.66], [-2.33, -4.55, 14.66], [-4.08, -4.58, 14.68], [-1.75, -0.39, 16.08], [-4.67, -0.42, 16.1], [-2.33, -2.07, 16.1], [-4.11, -2.06, 16.12], [-4.11, -4.55, 17.52], [-2.33, -4.56, 17.53], [-4.67, -2.91, 17.53], [-1.75, -2.88, 17.55], [-4.08, -2.09, 18.96], [-2.33, -2.06, 18.95], [-4.67, -0.41, 18.94], [-1.77, -0.42, 18.98], [-1.77, -2.9, 20.39], [-4.68, -2.91, 20.32], [-2.33, -4.54, 20.36], [-4.08, -4.58, 20.42], [-1.74, -0.36, 21.83], [-4.67, -0.41, 21.84], [-2.33, -2.03, 21.89], [-4.08, -2.02, 21.89], [-4.05, -4.52, 23.22], [-2.47, -4.29, 22.93], [-4.82, -3.05, 23.0], [-1.77, -2.89, 23.31], [-8.76, -7.04, 7.5], [-7.16, -6.88, 7.72], [-9.44, -5.6, 7.72], [-6.37, -5.42, 7.56], [-6.42, -7.9, 8.88], [-4.67, 2.04, 8.84], [-2.33, 0.42, 8.91], [-4.08, 0.37, 8.94], [-6.42, -5.35, 10.35], [-9.34, -5.4, 10.38], [-7.01, -7.03, 10.41], [-8.78, -7.03, 10.39], [-4.11, 0.42, 11.78], [-2.33, 0.41, 11.79], [-4.67, 2.06, 11.79], [-6.42, -7.85, 11.81], [-8.75, -7.06, 13.21], [-7.01, -7.03, 13.23], [-9.34, -5.38, 13.23], [-6.44, -5.39, 13.25], [-6.44, -7.88, 14.65], [-4.67, 2.07, 14.66], [-2.33, 0.42, 14.66], [-4.08, 0.39, 14.68], [-6.42, -5.36, 16.08], [-9.34, -5.39, 16.1], [-7.01, -7.04, 16.1], [-8.78, -7.03, 16.12], [-4.11, 0.42, 17.52], [-2.33, 0.41, 17.53], [-4.67, 2.06, 17.53], [-6.42, -7.85, 17.55], [-8.75, -7.06, 18.96], [-7.0, -7.03, 18.95], [-9.34, -5.38, 18.94], [-6.44, -5.39, 18.98], [-6.44, -7.87, 20.39], [-4.68, 2.06, 20.32], [-2.33, 0.43, 20.37], [-4.08, 0.4, 20.42], [-6.41, -5.35, 21.82], [-9.33, -5.39, 21.83], [-7.0, -7.02, 21.89], [-8.76, -7.0, 21.88], [-4.05, 0.47, 23.22], [-2.44, 0.64, 22.98], [-4.86, 1.93, 22.99], [-6.43, -7.87, 23.32], [-4.09, -7.04, 7.5], [-11.83, -1.91, 7.72], [-4.77, -5.6, 7.72], [-11.05, -0.45, 7.56], [-11.1, -2.93, 8.88], [-4.67, -7.9, 8.84], [-11.68, -4.55, 8.91], [-13.42, -4.6, 8.94], [-11.09, -0.38, 10.35], [-4.67, -5.4, 10.38], [-11.69, -2.06, 10.41], [-4.1, -7.03, 10.39], [-13.45, -4.54, 11.78], [-11.68, -4.56, 11.79], [-4.67, -7.88, 11.79], [-11.09, -2.88, 11.81], [-4.08, -7.06, 13.21], [-11.68, -2.06, 13.23], [-4.67, -5.38, 13.23], [-11.12, -0.42, 13.25], [-11.12, -2.91, 14.65], [-4.67, -7.86, 14.66], [-11.68, -4.55, 14.66], [-13.43, -4.58, 14.68], [-11.09, -0.39, 16.08], [-4.67, -5.39, 16.1], [-11.68, -2.07, 16.1], [-4.11, -7.03, 16.12], [-13.45, -4.55, 17.52], [-11.68, -4.56, 17.53], [-4.67, -7.88, 17.53], [-11.09, -2.88, 17.55], [-4.08, -7.06, 18.96], [-11.68, -2.06, 18.95], [-4.67, -5.38, 18.94], [-11.11, -0.42, 18.98], [-11.11, -2.89, 20.39], [-4.69, -7.88, 20.34], [-11.67, -4.53, 20.36], [-13.42, -4.57, 20.42], [-11.08, -0.37, 21.83], [-4.67, -5.4, 21.84], [-11.67, -2.03, 21.89], [-4.08, -7.01, 21.92], [-13.37, -4.51, 23.24], [-11.77, -4.25, 22.95], [-4.82, -8.0, 23.08], [-11.07, -2.85, 23.32], [-8.08, 4.08, 35.7], [-4.58, -7.1, 33.09], [-8.08, 4.08, 30.48], [-4.31, -7.23, 27.87], [-7.55, 3.75, 25.28], [-3.41, 1.6, 35.7], [-9.25, -4.62, 33.09], [-3.41, 1.6, 30.48], [-9.54, -4.54, 28.29], [-7.73, -8.0, 25.77], [-10.42, -0.89, 35.7], [-2.24, -2.13, 33.09], [-10.42, -0.88, 30.48], [-2.18, -2.14, 27.65], [-10.48, -0.78, 25.3], [-5.75, -3.37, 35.7], [-6.91, 0.35, 33.09], [-5.75, -3.37, 30.48], [-6.91, 0.4, 28.09], [-6.5, -3.43, 25.95]], "relaxed_positions_A": [[-8.76, -2.07, 7.5], [-7.16, -1.91, 7.72], [-9.44, -0.63, 7.72], [-6.37, -0.45, 7.56], [-6.42, -2.93, 8.88], [-9.34, -2.93, 8.84], [-7.0, -4.55, 8.91], [-8.75, -4.6, 8.94], [-6.42, -0.38, 10.35], [-9.34, -0.43, 10.38], [-7.01, -2.06, 10.41], [-8.78, -2.06, 10.39], [-8.78, -4.54, 11.78], [-7.01, -4.56, 11.79], [-9.34, -2.91, 11.79], [-6.42, -2.88, 11.81], [-8.75, -2.09, 13.21], [-7.01, -2.06, 13.23], [-9.34, -0.41, 13.23], [-6.44, -0.42, 13.25], [-6.44, -2.91, 14.65], [-9.34, -2.89, 14.66], [-7.01, -4.55, 14.66], [-8.75, -4.58, 14.68], [-6.42, -0.39, 16.08], [-9.34, -0.42, 16.1], [-7.01, -2.07, 16.1], [-8.78, -2.06, 16.12], [-8.78, -4.55, 17.52], [-7.01, -4.56, 17.53], [-9.34, -2.91, 17.53], [-6.42, -2.88, 17.55], [-8.76, -2.09, 18.96], [-7.01, -2.06, 18.97], [-9.34, -0.41, 18.98], [-6.44, -0.42, 18.98], [-6.44, -2.9, 20.38], [-9.35, -2.88, 20.46], [-7.01, -4.54, 20.38], [-8.76, -4.57, 20.43], [-6.42, -0.36, 21.83], [-9.33, -0.41, 21.91], [-7.05, -2.01, 21.94], [-8.78, -2.05, 21.95], [-8.69, -4.53, 23.27], [-7.12, -4.29, 22.96], [-9.4, -2.91, 23.45], [-6.37, -2.88, 23.29], [-8.76, 2.9, 7.5], [-7.16, 3.06, 7.72], [-9.44, 4.34, 7.72], [-11.05, -5.42, 7.56], [-6.42, 2.04, 8.88], [-9.34, 2.04, 8.84], [-7.0, 0.42, 8.91], [-8.75, 0.37, 8.94], [-11.09, -5.35, 10.35], [-9.34, 4.54, 10.38], [-7.01, 2.91, 10.41], [-8.78, 2.9, 10.39], [-8.78, 0.42, 11.78], [-7.01, 0.41, 11.79], [-9.34, 2.06, 11.79], [-6.42, 2.09, 11.81], [-8.75, 2.88, 13.21], [-7.01, 2.91, 13.23], [-9.34, 4.56, 13.23], [-11.12, -5.39, 13.25], [-6.44, 2.06, 14.65], [-9.34, 2.07, 14.66], [-7.01, 0.42, 14.66], [-8.75, 0.39, 14.68], [-11.09, -5.36, 16.08], [-9.34, 4.55, 16.1], [-7.01, 2.89, 16.1], [-8.78, 2.91, 16.12], [-8.78, 0.42, 17.52], [-7.01, 0.41, 17.53], [-9.34, 2.06, 17.53], [-6.42, 2.09, 17.55], [-8.76, 2.88, 18.96], [-7.01, 2.91, 18.97], [-9.34, 4.55, 18.97], [-11.11, -5.39, 18.98], [-6.45, 2.07, 20.39], [-9.35, 2.07, 20.45], [-7.03, 0.43, 20.38], [-8.76, 0.38, 20.44], [-11.1, -5.34, 21.83], [-9.33, 4.56, 21.87], [-7.06, 2.95, 21.91], [-8.79, 2.92, 21.91], [-8.73, 0.47, 23.26], [-7.15, 0.65, 23.02], [-9.42, 2.09, 23.42], [-6.42, 2.08, 23.32], [-4.09, -2.07, 7.5], [-2.49, -1.91, 7.72], [-4.77, -0.63, 7.72], [-1.7, -0.45, 7.56], [-1.75, -2.93, 8.88], [-4.67, -2.93, 8.84], [-2.33, -4.55, 8.91], [-4.08, -4.6, 8.94], [-1.75, -0.38, 10.35], [-4.67, -0.43, 10.38], [-2.34, -2.06, 10.41], [-4.1, -2.06, 10.39], [-4.11, -4.54, 11.78], [-2.33, -4.56, 11.79], [-4.67, -2.91, 11.79], [-1.75, -2.88, 11.81], [-4.08, -2.09, 13.21], [-2.33, -2.06, 13.23], [-4.67, -0.41, 13.23], [-1.77, -0.42, 13.25], [-1.77, -2.91, 14.65], [-4.67, -2.89, 14.66], [-2.33, -4.55, 14.66], [-4.08, -4.58, 14.68], [-1.75, -0.39, 16.08], [-4.67, -0.42, 16.1], [-2.33, -2.07, 16.1], [-4.11, -2.06, 16.12], [-4.11, -4.55, 17.52], [-2.33, -4.56, 17.53], [-4.67, -2.91, 17.53], [-1.75, -2.88, 17.55], [-4.08, -2.09, 18.95], [-2.33, -2.07, 18.97], [-4.68, -0.41, 18.96], [-1.77, -0.42, 18.97], [-1.77, -2.9, 20.38], [-4.68, -2.92, 20.34], [-2.32, -4.55, 20.38], [-4.08, -4.59, 20.41], [-1.75, -0.38, 21.81], [-4.68, -0.43, 21.82], [-2.29, -2.06, 21.9], [-4.08, -2.04, 21.82], [-4.02, -4.52, 23.2], [-2.42, -4.25, 22.91], [-4.78, -3.06, 22.97], [-1.79, -2.86, 23.28], [-8.76, -7.04, 7.5], [-7.16, -6.88, 7.72], [-9.44, -5.6, 7.72], [-6.37, -5.42, 7.56], [-6.42, -7.9, 8.88], [-4.67, 2.04, 8.84], [-2.33, 0.42, 8.91], [-4.08, 0.37, 8.94], [-6.42, -5.35, 10.35], [-9.34, -5.4, 10.38], [-7.01, -7.03, 10.41], [-8.78, -7.03, 10.39], [-4.11, 0.42, 11.78], [-2.33, 0.41, 11.79], [-4.67, 2.06, 11.79], [-6.42, -7.85, 11.81], [-8.75, -7.06, 13.21], [-7.01, -7.03, 13.23], [-9.34, -5.38, 13.23], [-6.44, -5.39, 13.25], [-6.44, -7.88, 14.65], [-4.67, 2.07, 14.66], [-2.33, 0.42, 14.66], [-4.08, 0.39, 14.68], [-6.42, -5.36, 16.08], [-9.34, -5.39, 16.1], [-7.01, -7.04, 16.1], [-8.78, -7.03, 16.12], [-4.11, 0.42, 17.52], [-2.33, 0.41, 17.53], [-4.67, 2.06, 17.53], [-6.42, -7.85, 17.55], [-8.75, -7.06, 18.95], [-7.0, -7.03, 18.97], [-9.35, -5.37, 18.98], [-6.44, -5.39, 18.98], [-6.45, -7.87, 20.38], [-4.69, 2.07, 20.35], [-2.33, 0.43, 20.37], [-4.09, 0.4, 20.4], [-6.41, -5.34, 21.83], [-9.35, -5.34, 21.89], [-6.98, -7.03, 21.91], [-8.77, -6.99, 21.89], [-4.05, 0.43, 23.2], [-2.44, 0.68, 22.91], [-4.84, 1.9, 22.99], [-6.45, -7.88, 23.27], [-4.09, -7.04, 7.5], [-11.83, -1.91, 7.72], [-4.77, -5.6, 7.72], [-11.05, -0.45, 7.56], [-11.1, -2.93, 8.88], [-4.67, -7.9, 8.84], [-11.68, -4.55, 8.91], [-13.42, -4.6, 8.94], [-11.09, -0.38, 10.35], [-4.67, -5.4, 10.38], [-11.69, -2.06, 10.41], [-4.1, -7.03, 10.39], [-13.45, -4.54, 11.78], [-11.68, -4.56, 11.79], [-4.67, -7.88, 11.79], [-11.09, -2.88, 11.81], [-4.08, -7.06, 13.21], [-11.68, -2.06, 13.23], [-4.67, -5.38, 13.23], [-11.12, -0.42, 13.25], [-11.12, -2.91, 14.65], [-4.67, -7.86, 14.66], [-11.68, -4.55, 14.66], [-13.43, -4.58, 14.68], [-11.09, -0.39, 16.08], [-4.67, -5.39, 16.1], [-11.68, -2.07, 16.1], [-4.11, -7.03, 16.12], [-13.45, -4.55, 17.52], [-11.68, -4.56, 17.53], [-4.67, -7.88, 17.53], [-11.09, -2.88, 17.55], [-4.09, -7.06, 18.96], [-11.68, -2.07, 18.97], [-4.66, -5.39, 18.96], [-11.11, -0.43, 18.97], [-11.12, -2.9, 20.38], [-4.67, -7.88, 20.44], [-11.68, -4.54, 20.38], [-13.43, -4.58, 20.41], [-11.09, -0.37, 21.83], [-4.65, -5.44, 21.85], [-11.67, -2.07, 21.92], [-4.11, -7.05, 21.92], [-13.4, -4.52, 23.23], [-11.82, -4.25, 22.92], [-4.75, -7.9, 23.4], [-11.08, -2.91, 23.27], [-8.52, 4.29, 35.33], [-5.02, -6.89, 32.72], [-8.52, 4.29, 30.11], [-4.92, -7.21, 27.83], [-7.25, 3.99, 25.11], [-3.85, 1.81, 35.33], [-9.69, -4.41, 32.72], [-3.85, 1.81, 30.11], [-9.8, -3.87, 27.58], [-7.5, -6.33, 25.12], [-10.86, -0.68, 35.33], [-2.68, -1.92, 32.72], [-10.86, -0.68, 30.11], [-1.93, -0.99, 25.26], [-11.81, -1.08, 25.06], [-6.19, -3.16, 35.33], [-7.35, 0.56, 32.72], [-6.19, -3.16, 30.11], [-8.48, 0.56, 26.05], [-6.52, -2.4, 25.83]], "largest_force_eV_per_A": 0.102}, "notes_on_the_results": {"warnings": ["The joined cell has rearranged, moving an atom of K in K by 2.5 Å, and another search could end elsewhere."]}, "run_times": ["structure search with the learned potential PET-MAD and D3 (260 atoms): 833 s on 16 vCPUs (Intel Xeon).", "r²SCAN+rVV10 potentials and edges of a bulk crystal in our DFT code (16 atoms): 6 s on 16 vCPUs (AMD EPYC).", "HSE06 band edges of a bulk crystal in our DFT code (16 atoms): 7 s on 16 vCPUs (AMD EPYC).", "r²SCAN+rVV10 relaxation of a slab in our DFT code, 6 runs (240 to 260 atoms): 173 to 2,901 s each on 16 vCPUs (Intel Xeon).", "r²SCAN+rVV10 single point of a slab in our DFT code, 2 runs (260 atoms): 293 to 320 s each on 60 vCPUs (Intel Xeon).", "r²SCAN+rVV10 single point of a slab in our DFT code, 2 runs (240 atoms): 204 to 232 s each on 16 vCPUs (Intel Xeon).", "r²SCAN+rVV10 relaxation of a slab in our DFT code (20 atoms): 74 s on 16 vCPUs (Intel Xeon).", "r²SCAN+rVV10 single point of a slab in our DFT code (20 atoms): 133 s on 16 vCPUs (Intel Xeon)."]}